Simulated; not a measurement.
{"material": "Pna2₁ ZnCl₂(100) on P-3m1 SnS₂(0001)", "family": "junctions of semiconductors and insulators", "design": {"substrate": "SnS2", "film": "ZnCl2", "fit": 1}, "method": "One abrupt interface between two stoichiometric slabs in vacuum, at 0 K, with the film strained to the substrate. Indices are on the axes of each space group's standard setting. Each crystal was relaxed beforehand in r²SCAN+rVV10 in VASP. The learned potential PET-MAD ranked its faces and endings, and with D3 chose the arrangement, and but for magnetic metals and some other magnets set the film's thinning and inner displacements and each slab's far face, which DFT holds as they are. r²SCAN+rVV10 in our DFT code (PAW, 480 eV, dipole correction) relaxed up to 6 Å on each side of the interface, and the same atoms of each slab alone, for up to three pairs of endings. The values are those of the pair with the highest work of separation less the cost of its two cuts, which is the potential's less what the bare slabs gain in DFT. Band edges are those of the unstrained bulk crystals in HSE06, plus any spin–orbit shift from r²SCAN in VASP, lined up by the atoms' potentials in each slab's middle, and followed to the interface along any field there.", "check_against_measurements": {"summary": "The valence offsets were compared with published measurements on 103 pairs, whatever face was measured, and the conduction offsets on 40, many of them derived from measured gaps. They were 0.91 and 0.93 eV off (root mean square). Half of the valence offsets were within 0.38 eV, but 19 missed by over 1 eV, and the worst by 3.9 eV. Sorted afterwards, those with a face that is said to be made neutral by a partly filled plane, or with a warning of a field, did no better than predicting no change, and those with a gap of over 6 eV were about 1.2 eV off. The work and the dipole are unchecked. About a fifth of the library was added after this comparison: most of its magnets, ordered alloys and semimetals, every crystal of over 24 atoms, and those with Pr, Nd or a noble gas.", "properties": {"valence offset": {"bar": "missed, with a mean error in a change of 0.92 eV, against a bar of 0.35 and 1.76 for predicting no change", "least_change_taken_as_resolved": "0.95 eV"}, "conduction offset": {"bar": "missed, with a mean error in a change of 0.70 eV, against a bar of 0.35 and 1.42 for predicting no change", "least_change_taken_as_resolved": "0.95 eV"}}}, "warnings": ["Nothing tests how far the two crystals would react in time, or whether this interface could be grown. Other faces, endings or oxygen contents can give very different values."], "substrate": {"formula": "SnS2", "space_group": "P-3m1", "lattice_lengths_A": [3.664, 3.664, 5.928], "face": "(0001)", "cells_in_the_ending": 1, "outer_planes_before_relaxing": "S, Sn at 1.5 Å, S at 2.9 Å", "on_the_relaxed_bare_face": "each element's outermost atom lies at a depth of 0.0 Å for S and 1.5 Å for Sn", "hse06_gap_eV": 2.28, "r2scan_rvv10_gap_without_spin_orbit_coupling_eV": 1.69, "spin_orbit_coupling_included": true, "bare_ionisation_energy_eV": 7.31, "bare_electron_affinity_eV": 5.03}, "film": {"formula": "ZnCl2", "space_group": "Pna2_1", "lattice_lengths_A": [6.367, 7.531, 6.056], "face": "(100)", "cells_in_the_ending": 1, "outer_planes_before_relaxing": "ZnCl₂, ZnCl₂ at 1.0 Å", "on_the_relaxed_bare_face": "each element's outermost atom lies at a depth of 0.0 Å for Cl and 0.7 Å for Zn", "note": "The lattice lengths are the unstrained crystal's, and the bare levels the strained film's.", "hse06_gap_eV": 5.57, "r2scan_rvv10_gap_without_spin_orbit_coupling_eV": 4.61, "spin_orbit_coupling_included": true, "bare_ionisation_energy_eV": 8.92, "bare_electron_affinity_eV": 3.35}, "fit": "1 cell of ZnCl₂(100) on 4 of SnS₂(0001), with [001] along [1-100], in 46.5 Å² and 84 atoms; the film is strained by +4.8% and −2.7% in the plane and +0.3% along its normal", "values": {"valence_offset_eV": -0.15, "conduction_offset_eV": 3.13, "work_of_separation_J_per_m2": 0.31, "shortest_distance_across_A": 2.48, "interface_dipole_eV": 1.45, "alignment": "straddling (type I), with the lower conduction edge in SnS₂ and the higher valence edge in SnS₂"}, "standard_errors": {}, "definitions": {"valence_offset_eV": "The film's valence edge less the substrate's.", "conduction_offset_eV": "The film's conduction edge less the substrate's.", "work_of_separation_J_per_m2": "The energy to part the interface into two relaxed slabs, with the film still strained.", "shortest_distance_across_A": "The shortest distance between an atom of the substrate and one of the film.", "interface_dipole_eV": "How far joining raises the film's levels against the substrate's, from where a common vacuum level puts them."}, "search": ["the learned potential PET-MAD, with D3's dispersion, relaxed 32 placings, and has a work of separation of 0.35 J/m² for this one", "SnS₂ ends, before relaxing and in one cell of its face, in S, Sn at 1.5 Å, S at 2.9 Å", "ZnCl₂ ends, before relaxing and in one cell of its face, in ZnCl₂, ZnCl₂ at 1.0 Å"], "other_endings": [], "bonding": "shortest distance across 2.48 Å (Zn–S, the film's atom first); contacts within 1.17 times their covalent radii and 0.7 Å of both atoms' shortest: Zn–S 2.2 per nm² at 2.48 Å", "structure": {"cell_A": [[0.0, 6.346, 0.0], [-7.328, 0.0, 0.0], [0.0, 0.0, 53.76]], "symbols": "S Sn S S Sn S S Sn S S Sn S S Sn S S Sn S S Sn S S Sn S S Sn S S Sn S S Sn S S Sn S S Sn S S Sn S S Sn S S Sn S Zn Cl Cl Cl Cl Zn Zn Cl Cl Cl Cl Zn Zn Cl Cl Cl Cl Zn Zn Cl Cl Cl Cl Zn Zn Cl Cl Cl Cl Zn Zn Cl Cl Cl Cl Zn", "substrate_atoms": 48, "positions_from_the_learned_potential_A": [[-1.83, 1.06, 6.74], [-3.66, 0.0, 8.2], [-3.66, 2.12, 9.67], [-1.83, 1.06, 12.66], [-3.66, -0.0, 14.13], [-3.66, 2.12, 15.59], [-1.83, 1.06, 18.59], [-3.66, -0.0, 20.06], [-3.66, 2.12, 21.52], [-1.84, 0.98, 24.52], [-3.71, 0.01, 25.98], [-3.67, 2.12, 27.41], [-3.66, 4.23, 6.74], [-5.49, 3.18, 8.2], [-5.5, 5.29, 9.67], [-3.66, 4.23, 12.66], [-5.5, 3.17, 14.13], [-5.5, 5.29, 15.59], [-3.66, 4.23, 18.59], [-5.5, 3.17, 20.06], [-5.5, 5.29, 21.52], [-3.66, 4.24, 24.52], [-5.51, 3.18, 25.96], [-5.51, 5.27, 27.45], [-5.49, 1.06, 6.74], [-7.33, 0.0, 8.2], [-0.0, 2.12, 9.67], [-5.5, 1.06, 12.66], [0.0, 0.0, 14.13], [0.0, 2.12, 15.59], [-5.5, 1.06, 18.59], [0.0, 0.0, 20.06], [0.0, 2.12, 21.52], [-5.5, 1.06, 24.49], [-7.29, 0.01, 25.97], [-0.01, 2.13, 27.41], [-7.33, 4.23, 6.74], [-1.83, 3.18, 8.2], [-1.83, 5.29, 9.67], [0.0, 4.23, 12.66], [-1.83, 3.17, 14.13], [-1.83, 5.29, 15.59], [0.0, 4.23, 18.59], [-1.83, 3.17, 20.06], [-1.83, 5.29, 21.52], [-0.03, 4.25, 24.51], [-1.84, 3.11, 25.94], [-1.84, 5.25, 27.46], [-5.78, 2.34, 46.32], [-2.21, 4.52, 47.02], [-5.75, 4.44, 47.0], [-0.35, 1.24, 46.31], [-3.88, 1.36, 45.79], [-0.42, 5.24, 46.1], [-3.6, 2.2, 43.68], [-0.01, 4.68, 43.88], [-3.7, 4.47, 43.62], [-1.78, 1.29, 42.73], [-5.51, 1.45, 42.66], [-1.82, 5.34, 42.69], [-5.53, 2.24, 40.53], [-1.84, 4.63, 40.53], [-5.49, 4.52, 40.48], [-0.03, 1.35, 39.52], [-3.68, 1.45, 39.47], [-7.32, 5.42, 39.46], [-3.66, 2.24, 37.34], [-0.01, 4.62, 37.34], [-3.69, 4.53, 37.29], [-1.83, 1.35, 36.33], [-5.5, 1.45, 36.28], [-1.87, 5.41, 36.27], [-5.51, 2.2, 34.11], [-1.85, 4.64, 34.14], [-5.51, 4.49, 34.03], [-0.05, 1.29, 33.21], [-3.59, 1.52, 33.18], [-7.32, 5.37, 32.99], [-3.8, 2.03, 30.94], [-0.11, 4.44, 30.91], [-3.79, 4.33, 30.61], [-1.79, 1.21, 30.2], [-5.59, 1.15, 30.09], [-1.92, 5.33, 29.88]], "relaxed_positions_A": [[-1.83, 1.06, 6.74], [-3.66, 0.0, 8.2], [-3.66, 2.12, 9.67], [-1.83, 1.06, 12.66], [-3.66, 0.0, 14.13], [-3.66, 2.12, 15.59], [-1.83, 1.06, 18.59], [-3.66, 0.0, 20.06], [-3.66, 2.12, 21.52], [-1.84, 0.99, 24.54], [-3.71, 0.01, 26.02], [-3.67, 2.14, 27.43], [-3.66, 4.23, 6.74], [-5.49, 3.18, 8.2], [-5.5, 5.29, 9.67], [-3.66, 4.23, 12.66], [-5.5, 3.17, 14.13], [-5.5, 5.29, 15.59], [-3.66, 4.23, 18.59], [-5.5, 3.17, 20.06], [-5.5, 5.29, 21.52], [-3.66, 4.26, 24.54], [-5.51, 3.19, 25.99], [-5.51, 5.28, 27.47], [-5.49, 1.06, 6.74], [-7.33, 0.0, 8.2], [-0.0, 2.12, 9.67], [-5.5, 1.06, 12.66], [0.0, 0.0, 14.13], [0.0, 2.12, 15.59], [-5.5, 1.06, 18.59], [0.0, 0.0, 20.06], [0.0, 2.12, 21.52], [-5.5, 1.06, 24.52], [-7.3, 0.02, 26.01], [-0.02, 2.14, 27.44], [-7.33, 4.23, 6.74], [-1.83, 3.18, 8.2], [-1.83, 5.29, 9.67], [0.0, 4.23, 12.66], [-1.83, 3.17, 14.13], [-1.83, 5.29, 15.59], [0.0, 4.23, 18.59], [-1.83, 3.17, 20.06], [-1.83, 5.29, 21.52], [-0.03, 4.26, 24.53], [-1.84, 3.13, 25.96], [-1.84, 5.26, 27.49], [-5.78, 2.31, 46.31], [-2.21, 4.5, 47.01], [-5.75, 4.41, 46.99], [-0.35, 1.21, 46.3], [-3.88, 1.34, 45.78], [-0.43, 5.21, 46.09], [-3.6, 2.17, 43.67], [-0.01, 4.65, 43.87], [-3.7, 4.44, 43.62], [-1.78, 1.27, 42.72], [-5.51, 1.42, 42.65], [-1.82, 5.31, 42.68], [-5.54, 2.21, 40.53], [-1.84, 4.6, 40.52], [-5.5, 4.49, 40.47], [-0.04, 1.33, 39.51], [-3.68, 1.42, 39.46], [-7.32, 5.39, 39.45], [-3.66, 2.22, 37.34], [-0.02, 4.59, 37.33], [-3.7, 4.5, 37.28], [-1.84, 1.32, 36.32], [-5.51, 1.43, 36.27], [-1.87, 5.39, 36.26], [-5.52, 2.2, 34.14], [-1.84, 4.61, 34.12], [-5.47, 4.48, 34.01], [-0.03, 1.29, 33.17], [-3.59, 1.51, 33.18], [-7.31, 5.37, 33.02], [-3.82, 2.03, 30.98], [-0.1, 4.44, 30.91], [-3.81, 4.33, 30.57], [-1.8, 1.23, 30.19], [-5.57, 1.14, 30.04], [-1.92, 5.35, 29.97]], "largest_force_eV_per_A": 0.032}, "run_times": ["structure search with the learned potential PET-MAD and D3 (84 atoms): 133 s on 16 vCPUs (AMD EPYC).", "r²SCAN+rVV10 potentials and edges of a bulk crystal in our DFT code, 2 runs (3 to 12 atoms): 4 to 7 s each on 16 vCPUs (AMD EPYC).", "HSE06 band edges of a bulk crystal in our DFT code, 2 runs (3 to 12 atoms): 7 to 11 s each on 16 vCPUs (AMD EPYC, Intel Xeon).", "r²SCAN+rVV10 relaxation of a slab in our DFT code, 3 runs (36 to 84 atoms): 72 to 215 s each on 16 vCPUs (AMD EPYC, Intel Xeon).", "r²SCAN+rVV10 single point of a slab in our DFT code, 3 runs (36 to 84 atoms): 26 to 59 s each on 16 vCPUs (AMD EPYC, Intel Xeon)."]}